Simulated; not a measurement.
{"subject": "Segregation of Nb to the Σ5 (310)[001] symmetric tilt boundary of Mo (bcc)", "series": ["Guests at the Σ5 (310)[001] symmetric tilt boundary of Mo (bcc), in which the guest changes", "Nb at the grain boundaries of Mo (bcc), in which the boundary changes", "Nb at the Σ5 (310)[001] symmetric tilt boundary of bcc metals, in which the host changes"], "method": "Plane-wave PAW r²SCAN, at a cutoff of 450 eV, with no spin–orbit coupling, zero-point energy or entropy. The periodic cell has 130 sites and one guest for every 0.78 nm² of the boundary, 9.3 Å from its images. Its size is fixed, and its second boundary, whose atoms are held, is 13.2 Å away. The learned potential PET-MAD proposed forms at the boundary from 19 starts. r²SCAN relaxed 4 of those forms, mostly the likeliest to be lowest. The perfect crystal, in a cell of 128 sites, was searched likewise. The starts had the guest both on sites and in holes, and an atom that it replaces goes to the perfect crystal. A guest beside a vacancy wasn't tried, and a large one may lie lower there. Relaxations ran to 0.015 eV/Å, looser than the program's default, on 5 k-points with a Gaussian smearing of 0.25 eV. Each energy is a single point on 26 k-points, at a smearing of 0.15 eV, with a search for lower electronic states, extrapolated to no smearing. In those the program solves a few k-points and interpolates to the rest, which isn't its default, and the search's trials take a coarser mesh. The other cells' meshes are about as dense. The other methods are such single points on r²SCAN's lowest structures, scaled to their own volume of Mo: PBEsol (300 eV, lengths × 0.9932) and RPBE (300 eV, lengths × 1.008). Neighbours are an element's atoms up to 1.25 times as far as its nearest. A segregation energy is a form's energy less that of the guest's lowest form in the perfect crystal, so a negative one means that the boundary binds it. Whether the guest would dissolve or precipitate isn't tested.", "known_errors": "In our tests on 14 cases in metals, twice the area moved the lowest segregation energy by 0.04 eV on average (6% of the mean size, and at most 0.20 eV), and the change in the work of separation by 0.05 eV on average (5% of the mean size, and at most 0.39 eV). Harder searches on other potentials found a form over 0.05 eV lower, in the bulk or at the boundary, in none of 40 random cases, and on the faces in 1 of 40.", "lab_check": "This sort missed its lab check, of segregation energies in metals. Differences between guests' enthalpies in one metal were off by 0.43 eV, or 139% of their measured size. The median of three of our higher-energy boundaries stood for a polycrystal. Ours is the lowest site's energy at 0 K, while a measurement is made hot, and averages over many sites.", "clean_boundary": {"method": "r²SCAN", "crystal": "bcc", "sigma": 5, "disorientation_deg": 36.87, "energy_J_m2": 1.835, "excess_volume_A": 0.24, "work_of_separation_J_m2": 4.91, "roomiest_hole_radius_A": 2.19, "roomiest_hole_radius_in_the_bulk_A": 1.76, "repeat_in_coincidence_cells": 1, "found_by": "A search of 1,734 trials on interatomic potentials, ranked by the learned PET-MAD, varied the grains' slide, the boundary's number of atoms and its repeat, at the crystal's composition. r²SCAN relaxed the lowest candidates, and this is the lowest of those that ended soundly, or the simplest that ties with it."}, "in_the_perfect_crystal": [{"form": "in place of Mo", "r²SCAN": {"site_without_the_guest": {"neighbours": "14 Mo at a mean 2.91 Å", "Voronoi_volume_A3": 15.6}, "guest_to_neighbours_A": {"Mo": [2.75, 2.75, 2.75, 2.75, 2.75, 2.75, 2.75, 2.75, 3.16, 3.16, 3.16, 3.16, 3.16, 3.16]}, "guest_Voronoi_volume_A3": 15.9, "largest_move_of_the_host_A": 0.02, "guest_Bader_charge_e": 0.69}}], "at_the_boundary": [{"form": "in place of Mo, on the plane (the roomiest site)", "such_places_per_nm2": 6.37, "r²SCAN": {"site_without_the_guest": {"neighbours": "12 Mo at a mean 2.95 Å", "Voronoi_volume_A3": 17.3}, "guest_to_neighbours_A": {"Mo": [2.66, 2.66, 2.69, 2.69, 3.0, 3.0, 3.11, 3.11, 3.16, 3.17, 3.18, 3.19, 3.31, 3.31]}, "guest_Voronoi_volume_A3": 17.8, "largest_move_of_the_host_A": 0.04, "guest_Bader_charge_e": 0.67, "segregation_energy_eV": -0.09}}, {"form": "in place of Mo, 3.1 Å from the plane (the tightest site)", "such_places_per_nm2": 12.74, "r²SCAN": {"site_without_the_guest": {"neighbours": "13 Mo at a mean 2.88 Å", "Voronoi_volume_A3": 15.6}, "guest_to_neighbours_A": {"Mo": [2.66, 2.73, 2.74, 2.74, 2.75, 2.76, 2.77, 2.77, 3.15, 3.16, 3.16, 3.16, 3.18, 3.29]}, "guest_Voronoi_volume_A3": 15.9, "largest_move_of_the_host_A": 0.04, "guest_Bader_charge_e": 0.67, "segregation_energy_eV": 0.05}}, {"form": "in place of Mo, 2.1 Å from the plane", "such_places_per_nm2": 12.74, "r²SCAN": {"site_without_the_guest": {"neighbours": "13 Mo at a mean 2.90 Å", "Voronoi_volume_A3": 16.0}, "guest_to_neighbours_A": {"Mo": [2.67, 2.68, 2.74, 2.75, 2.77, 2.77, 2.79, 3.0, 3.14, 3.16, 3.16, 3.18, 3.19]}, "guest_Voronoi_volume_A3": 16.6, "largest_move_of_the_host_A": 0.07, "guest_Bader_charge_e": 0.61, "segregation_energy_eV": 0.09}}, {"form": "in place of Mo, 1.2 Å from the plane", "such_places_per_nm2": 12.74, "r²SCAN": {"site_without_the_guest": {"neighbours": "11 Mo at a mean 2.87 Å", "Voronoi_volume_A3": 16.4}, "guest_to_neighbours_A": {"Mo": [2.56, 2.67, 2.68, 2.68, 2.79, 2.81, 3.12, 3.13, 3.15, 3.17, 3.18, 3.18]}, "guest_Voronoi_volume_A3": 17.0, "largest_move_of_the_host_A": 0.07, "guest_Bader_charge_e": 0.64, "segregation_energy_eV": 0.1}}], "lowest_form": {"segregation_energy_eV": {"r²SCAN": -0.09, "PBEsol": -0.08, "RPBE": -0.07}, "agreement": "The methods agree on the sign. In r²SCAN, PBEsol and RPBE the boundary binds the guest. They span 0.02 eV, or 22% of the largest."}, "cohesion": {"method": "The cell is parted at the weakest cut that was found for the clean boundary (others may be as weak) by 13 Å of vacuum, with a dipole correction, and relaxed. The change in the work of separation is the guest's energy on the faces less that in its lowest form at the boundary (Rice and Wang's measure), so a positive one strengthens it and a negative one embrittles it. This is ideal brittle parting, with no plasticity, and it matters only as far as the guest gathers there. r²SCAN relaxed 3 of the potential's forms on the faces.", "lab_check": "This sort passed its lab check, of the sign of a guest's effect on cohesion in metals. Most of those measurements are loose, and the size of the change is unchecked.", "with_the_guest_in_its_lowest_form_on_or_just_under_either_face": {"form": "in place of Mo, in the outermost plane of a face", "r²SCAN": {"site_without_the_guest": {"neighbours": "7 Mo at a mean 2.79 Å"}, "guest_to_neighbours_A": {"Mo": [2.65, 2.65, 2.66, 2.67, 3.04, 3.17, 3.17, 3.19]}, "largest_move_of_the_host_A": 0.05, "guest_Bader_charge_e": 0.39, "change_in_work_function_eV": -0.06, "segregation_energy_eV": -0.23}, "change_in_work_of_separation_eV_per_guest": {"r²SCAN": -0.14, "PBEsol": -0.15, "RPBE": -0.1}, "at_this_coverage": {"r²SCAN": {"J_m2": -0.03, "percent_of_the_clean_work": -0.6}}, "agreement": "The methods agree on the sign. In r²SCAN, PBEsol and RPBE it lowers the work of separation of the boundary. They span 0.05 eV, or 33% of the largest."}, "with_the_guest_left_where_that_cut_finds_it": "the same form"}, "structure": {"about": "The lowest form at the boundary, relaxed in r²SCAN, in Å, from the guest outwards. The boundary is normal to z.", "cell": [[7.877, 4.982, 0.0], [-7.877, 4.982, 0.0], [0.0, 0.0, 26.391]], "atoms": "Nb 0.00 0.00 0.00; Mo 1.27 0.92 -2.15; Mo -1.27 0.92 2.15; Mo 1.18 -2.09 -1.21; Mo -1.18 -2.09 1.21; Mo -1.90 0.92 -2.13; Mo 1.90 0.92 2.13; Mo -1.99 -2.07 -1.19; Mo 1.99 -2.07 1.19; Mo 3.16 -0.03 0.01; Mo -3.17 -0.03 -0.01; Mo 0.42 2.92 1.20; Mo -0.42 2.92 -1.20; Mo -0.34 -1.05 -3.12; Mo 0.33 -1.05 3.12; Mo -2.72 2.90 1.19; Mo 2.72 2.90 -1.19; Mo 2.82 -1.06 -3.12; Mo -2.82 -1.06 3.12; Mo -0.33 1.92 -4.13; Mo 0.33 1.92 4.13; Mo -0.32 -4.06 -2.11; Mo 0.32 -4.06 2.11; Mo 3.49 -1.06 3.11; Mo -3.49 -1.06 -3.11; Mo 4.31 -2.06 -1.19; Mo -4.31 -2.07 1.20; Mo 4.41 0.92 -2.11; Mo -4.41 0.92 2.11; Mo 1.24 3.93 -3.12; Mo -1.24 3.93 3.12; Mo 1.24 -0.07 -5.11; Mo -1.25 -0.07 5.12; Mo 1.25 -3.06 -4.13; Mo -1.25 -3.06 4.13; Mo 2.82 1.92 -4.12; Mo -2.82 1.92 4.12; Mo -1.91 -0.07 -5.11; Mo 1.90 -0.07 5.11; Mo 1.91 -3.06 4.12; Mo -1.91 -3.06 -4.12; Mo -5.05 0.92 -2.12; Mo 5.05 0.91 2.12; Mo 3.48 1.92 4.12; Mo -3.48 1.92 -4.12; Mo 6.30 -0.03 0.00; Mo -6.30 -0.03 0.00; Mo -0.33 -2.06 -6.10; Mo 0.33 -2.06 6.10; Mo 4.40 -0.07 -5.10; Mo -4.40 -0.07 5.11; Mo 5.96 -1.05 -3.12; Mo -5.97 -1.05 3.12; Mo 1.24 2.92 -6.10; Mo -1.25 2.93 6.10; Mo 2.82 -2.06 -6.10; Mo -1.91 2.92 -6.10; Mo 1.90 2.93 6.10; Mo -2.82 -2.06 6.10; Mo -0.33 0.92 -7.11; Mo 0.33 0.93 7.11; Mo -5.06 -0.07 -5.10; Mo 5.06 -0.07 5.11; Mo 3.48 -2.06 6.10; Mo -3.48 -2.06 -6.10; Mo 2.82 0.93 -7.11; Mo -2.82 0.93 7.11; Mo 3.48 0.93 7.11; Mo -3.48 0.93 -7.11; Mo 1.24 -1.07 -8.10; Mo -1.24 -1.07 8.10; Mo 1.24 -4.06 -7.11; Mo -1.25 -4.06 7.11; Mo -1.91 -1.07 -8.10; Mo 1.91 -1.07 8.10; Mo -0.33 3.92 -8.10; Mo 0.33 3.92 8.10; Mo 7.55 -0.06 -5.10; Mo -7.55 -0.06 5.11; Mo 4.40 -1.06 -8.10; Mo -4.40 -1.06 8.10; Mo 5.97 0.93 -7.11; Mo -5.97 0.93 7.11; Mo 1.24 1.93 -9.08; Mo -1.25 1.93 9.08; Mo -1.91 1.93 -9.08; Mo 1.91 1.93 9.08; Mo -0.33 -3.05 -9.08; Mo 0.33 -3.05 9.08; Mo -5.06 -1.06 -8.10; Mo 5.06 -1.06 8.10; Mo 2.82 -3.05 -9.08; Mo -2.82 -3.05 9.08; Mo -0.34 -0.08 -10.09; Mo 0.34 -0.08 10.09; Mo 4.40 1.93 -9.08; Mo -4.40 1.93 9.08; Mo 2.81 -0.08 -10.09; Mo -2.81 -0.08 10.09; Mo 3.49 -0.08 10.09; Mo -3.49 -0.08 -10.09; Mo 1.26 -2.05 -11.08; Mo -1.26 -2.05 11.09; Mo -1.90 -2.05 -11.08; Mo 1.89 -2.05 11.09; Mo -0.32 2.93 -11.08; Mo 0.32 2.93 11.09; Mo 5.96 -0.08 -10.09; Mo -5.97 -0.08 10.09; Mo 2.83 2.93 -11.08; Mo -2.83 2.93 11.09; Mo 6.64 -0.08 10.09; Mo -6.64 -0.08 -10.09; Mo 1.15 0.94 -12.00; Mo -1.15 0.94 12.00; Mo 4.41 -2.05 -11.08; Mo -4.41 -2.05 11.09; Mo -2.00 0.94 -12.00; Mo 2.00 0.94 12.00; Mo -0.42 -4.04 -12.00; Mo 0.42 -4.04 12.00; Mo 4.30 0.94 -12.00; Mo -4.30 0.94 12.00; Mo 5.15 0.94 12.00; Mo -5.15 0.94 -12.00; Mo 0.00 -1.10 13.20; Mo 3.15 -1.10 13.20; Mo -3.15 -1.10 13.20; Mo 1.57 3.88 13.20; Mo -1.58 3.88 13.20"}, "run_times": ["relaxations with the learned potential PET-MAD, which propose the guest's sites, 3 runs (128 to 130 atoms): 97 to 198 s each on 16 vCPUs (AMD EPYC).", "r²SCAN relaxation, 11 runs (128 to 130 atoms): 177 to 837 s each on 8 vCPUs (AMD EPYC).", "r²SCAN single point, with a search for lower electronic states, in the DFT code, 7 runs (128 to 130 atoms): 340 to 1,254 s each on 16 vCPUs (AMD EPYC, Intel Xeon).", "PBEsol stresses of the perfect crystal, for its lattice, in the DFT code (1 atoms): 5 s on 16 vCPUs (AMD EPYC).", "PBEsol single point, with a search for lower electronic states, in the DFT code, 4 runs (128 to 130 atoms): 19 to 28 s each on one H200.", "PBEsol single point, with a search for lower electronic states, in the DFT code, 2 runs (128 to 130 atoms): 144 to 279 s each on 16 vCPUs (AMD EPYC).", "RPBE stresses of the perfect crystal, for its lattice, in the DFT code (1 atoms): 4 s on 16 vCPUs (AMD EPYC).", "RPBE single point, with a search for lower electronic states, in the DFT code, 4 runs (128 to 130 atoms): 26 to 38 s each on one H200.", "RPBE single point, with a search for lower electronic states, in the DFT code, 2 runs (128 to 130 atoms): 100 to 261 s each on 16 vCPUs (AMD EPYC).", "r²SCAN relaxation, 4 runs (130 atoms): 15 to 21 s each on one H200.", "r²SCAN single point, with a search for lower electronic states, in the DFT code, 3 runs (130 atoms): 67 to 73 s each on one H200."]}